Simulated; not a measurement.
{"material": "Im-3 IrP₃(100) on P4mm BaTiO₃(100)", "family": "junctions of semiconductors and insulators", "design": {"substrate": "BaTiO3", "film": "IrP3", "fit": 1}, "method": "One abrupt interface between two stoichiometric slabs in vacuum, at 0 K, with the film strained to the substrate. Indices are on the axes of each space group's standard setting. Each crystal was relaxed beforehand in r²SCAN+rVV10 in VASP. The learned potential PET-MAD ranked its faces and endings, and with D3 chose the arrangement, and but for magnetic metals and some other magnets set the film's thinning and inner displacements and each slab's far face, which DFT holds as they are. r²SCAN+rVV10 in our DFT code (PAW, 480 eV, dipole correction) relaxed up to 6 Å on each side of the interface, and the same atoms of each slab alone, for up to three pairs of endings. The values are those of the pair with the highest work of separation less the cost of its two cuts, which is the potential's less what the bare slabs gain in DFT. Band edges are those of the unstrained bulk crystals in HSE06, plus any spin–orbit shift from r²SCAN in VASP, lined up by the atoms' potentials in each slab's middle, and followed to the interface along any field there.", "check_against_measurements": {"summary": "The valence offsets were compared with published measurements on 103 pairs, whatever face was measured, and the conduction offsets on 40, many of them derived from measured gaps. They were 0.91 and 0.93 eV off (root mean square). Half of the valence offsets were within 0.38 eV, but 19 missed by over 1 eV, and the worst by 3.9 eV. Sorted afterwards, those with a face that is said to be made neutral by a partly filled plane, or with a warning of a field, did no better than predicting no change, and those with a gap of over 6 eV were about 1.2 eV off. The work and the dipole are unchecked. About a fifth of the library was added after this comparison: most of its magnets, ordered alloys and semimetals, every crystal of over 24 atoms, and those with Pr, Nd or a noble gas.", "properties": {"valence offset": {"bar": "missed, with a mean error in a change of 0.92 eV, against a bar of 0.35 and 1.76 for predicting no change", "least_change_taken_as_resolved": "0.95 eV"}, "conduction offset": {"bar": "missed, with a mean error in a change of 0.70 eV, against a bar of 0.35 and 1.42 for predicting no change", "least_change_taken_as_resolved": "0.95 eV"}}}, "warnings": ["Nothing tests how far the two crystals would react in time, or whether this interface could be grown. Other faces, endings or oxygen contents can give very different values."], "caution": "Some of these results are doubtful; see the notes after them.", "substrate": {"formula": "BaTiO3", "space_group": "P4mm", "lattice_lengths_A": [3.976, 3.976, 4.038], "face": "(100)", "cells_in_the_ending": 1, "outer_planes_before_relaxing": "BaO, TiO₂ at 2.0 Å", "on_the_relaxed_bare_face": "each element's outermost atom lies at a depth of 0.0 Å for O, 0.0 Å for Ba and 1.9 Å for Ti", "hse06_gap_eV": 3.28, "r2scan_rvv10_gap_without_spin_orbit_coupling_eV": 2.21, "spin_orbit_coupling_included": true, "bare_ionisation_energy_eV": 3.83, "bare_electron_affinity_eV": 0.55}, "film": {"formula": "IrP3", "space_group": "Im-3", "lattice_lengths_A": [8.019, 8.019, 8.019], "face": "(100)", "cells_in_the_ending": 1, "outer_planes_before_relaxing": "P₂, P₄ at 1.1 Å, Ir₄ at 2.0 Å, P₄ at 2.9 Å (the cut goes through a plane of P₄, and leaves it partly filled, with P₂)", "on_the_relaxed_bare_face": "each element's outermost atom lies at a depth of 0.0 Å for P and 1.4 Å for Ir", "note": "The lattice lengths are the unstrained crystal's, and the bare levels the strained film's.", "hse06_gap_eV": 0.7, "r2scan_rvv10_gap_without_spin_orbit_coupling_eV": 0.28, "spin_orbit_coupling_included": true, "bare_ionisation_energy_eV": 4.96, "bare_electron_affinity_eV": 4.26}, "fit": "1 cell of IrP₃(100) on 4 of BaTiO₃(100), with [010] along [010], in 64.2 Å² and 196 atoms; the film is strained by +0.7% and −0.8% in the plane and +0.1% along its normal", "values": {"valence_offset_eV": 2.4, "conduction_offset_eV": -0.19, "work_of_separation_J_per_m2": 1.18, "shortest_distance_across_A": 1.59, "interface_dipole_eV": 3.53, "alignment": "straddling (type I), with the lower conduction edge in IrP₃ and the higher valence edge in IrP₃"}, "standard_errors": {}, "definitions": {"valence_offset_eV": "The film's valence edge less the substrate's.", "conduction_offset_eV": "The film's conduction edge less the substrate's.", "work_of_separation_J_per_m2": "The energy to part the interface into two relaxed slabs, with the film still strained.", "shortest_distance_across_A": "The shortest distance between an atom of the substrate and one of the film.", "interface_dipole_eV": "How far joining raises the film's levels against the substrate's, from where a common vacuum level puts them."}, "search": ["the learned potential PET-MAD, with D3's dispersion, relaxed 32 placings of 2 pairs of endings, and has a work of separation of 0.77 J/m² for this one", "BaTiO₃ ends, before relaxing and in one cell of its face, in BaO, TiO₂ at 2.0 Å", "IrP₃ ends, before relaxing and in one cell of its face, in P₂, P₄ at 1.1 Å, Ir₄ at 2.0 Å, P₄ at 2.9 Å (the cut goes through a plane of P₄, and leaves it partly filled, with P₂)"], "other_endings": ["in the same DFT with BaTiO₃ ending in TiO₂, BaO at 2.0 Å, which ranks 0.14 J/m² behind: valence offset +3.08 eV, conduction offset +0.50 eV, dipole +0.60 eV and work of separation 1.05 J/m², with a bare ionisation energy of 7.45 eV for BaTiO₃ and P–O nearest across (its joined cell's furthest atom, of P, moved 1.28 Å; less sure, for a field in a slab, charge in r²SCAN's own bands, states deep in a bare slab's gap, a rearranged joined cell and a rearranged bare slab)"], "bonding": "shortest distance across 1.59 Å (P–O, the film's atom first); contacts within 1.17 times their covalent radii and 0.7 Å of both atoms' shortest: P–O 1.6 per nm² at 1.59 Å, P–Ba 6.2 per nm² at 3.22–3.41 Å, Ir–Ba 3.1 per nm² at 3.98–4.00 Å", "structure": {"cell_A": [[7.952, 0.0, 0.0], [0.0, 8.076, 0.0], [0.0, 0.0, 57.6]], "symbols": "Ti O O Ba O Ti O O Ba O Ti O O Ba O Ti O O Ba O Ti O O Ba O Ti O O Ba O Ti O O Ba O Ti O O Ba O Ti O O Ba O Ti O O Ba O Ti O O Ba O Ti O O Ba O Ti O O Ba O Ti O O Ba O Ti O O Ba O Ti O O Ba O Ti O O Ba O Ti O O Ba O Ti O O Ba O Ti O O Ba O P P P P P P Ir Ir Ir Ir P P P P P P P P P P P P Ir Ir Ir Ir P P P P P P P P P P P P Ir Ir Ir Ir P P P P P P P P P P P P Ir Ir Ir Ir P P P P P P P P P P P P Ir Ir Ir Ir P P P P P P P P P P P P Ir Ir Ir Ir P P P P P P", "substrate_atoms": 100, "positions_from_the_learned_potential_A": [[1.91, 2.1, 7.26], [2.04, 3.89, 7.15], [0.1, 1.93, 7.12], [7.93, 0.01, 9.06], [2.01, 1.97, 9.14], [1.92, 2.1, 11.14], [2.01, 3.93, 11.13], [0.05, 1.96, 11.12], [0.0, 0.01, 13.11], [1.99, 1.97, 13.11], [1.99, 2.09, 15.1], [1.99, 3.95, 15.1], [0.0, 1.97, 15.1], [0.0, 0.01, 17.09], [1.99, 1.97, 17.09], [1.99, 2.09, 19.07], [1.99, 3.95, 19.07], [0.0, 1.97, 19.07], [7.94, 0.01, 21.07], [1.99, 1.97, 21.0], [1.95, 2.09, 23.11], [1.99, 3.97, 23.08], [0.01, 1.98, 23.05], [7.91, 0.03, 25.06], [2.0, 1.94, 24.93], [1.91, 6.13, 7.26], [2.04, 7.93, 7.15], [0.1, 5.97, 7.12], [7.93, 4.05, 9.06], [2.01, 6.0, 9.14], [1.92, 6.14, 11.14], [2.01, 7.97, 11.13], [0.05, 6.0, 11.12], [0.0, 4.05, 13.11], [1.99, 6.01, 13.11], [1.99, 6.13, 15.1], [1.99, 7.99, 15.1], [0.0, 6.01, 15.1], [0.0, 4.05, 17.09], [1.99, 6.01, 17.09], [1.99, 6.13, 19.07], [1.99, 7.99, 19.07], [0.0, 6.01, 19.07], [7.94, 4.05, 21.07], [1.99, 6.0, 20.99], [1.94, 6.13, 23.13], [1.99, 8.0, 23.05], [0.02, 6.02, 23.05], [7.91, 4.09, 25.05], [2.0, 6.02, 24.97], [5.89, 2.1, 7.26], [6.01, 3.89, 7.15], [4.07, 1.93, 7.12], [3.96, 0.01, 9.06], [5.99, 1.97, 9.14], [5.9, 2.1, 11.14], [5.98, 3.93, 11.13], [4.02, 1.96, 11.12], [3.98, 0.01, 13.11], [5.96, 1.97, 13.11], [5.96, 2.09, 15.1], [5.96, 3.95, 15.1], [3.98, 1.97, 15.1], [3.98, 0.01, 17.09], [5.96, 1.97, 17.09], [5.96, 2.09, 19.07], [5.96, 3.95, 19.07], [3.98, 1.97, 19.07], [3.97, 0.02, 21.07], [5.97, 1.97, 20.99], [5.92, 2.09, 23.14], [5.97, 3.97, 23.07], [4.0, 1.98, 23.05], [3.96, 0.03, 25.07], [5.97, 1.98, 24.97], [5.89, 6.13, 7.26], [6.01, 7.93, 7.15], [4.07, 5.97, 7.12], [3.96, 4.05, 9.06], [5.99, 6.0, 9.14], [5.9, 6.14, 11.14], [5.98, 7.97, 11.13], [4.02, 6.0, 11.12], [3.98, 4.05, 13.11], [5.96, 6.01, 13.11], [5.96, 6.13, 15.1], [5.96, 7.99, 15.1], [3.98, 6.01, 15.1], [3.98, 4.05, 17.09], [5.96, 6.01, 17.09], [5.96, 6.13, 19.07], [5.96, 7.99, 19.07], [3.98, 6.01, 19.07], [3.97, 4.05, 21.07], [5.97, 6.01, 21.0], [5.92, 6.13, 23.12], [5.97, 8.01, 23.08], [3.99, 6.02, 23.06], [3.96, 4.08, 25.05], [5.98, 6.0, 24.95], [0.75, 2.12, 50.48], [3.01, 2.12, 50.48], [5.86, 7.23, 49.82], [5.86, 5.08, 49.81], [2.9, 6.15, 49.55], [0.87, 6.15, 49.55], [3.87, 0.14, 49.04], [7.86, 4.08, 49.03], [3.87, 4.08, 49.03], [7.86, 0.14, 49.04], [4.77, 2.11, 48.2], [6.95, 2.11, 48.21], [1.89, 0.98, 48.16], [1.89, 3.24, 48.16], [4.68, 7.28, 47.09], [7.04, 5.03, 47.09], [4.68, 5.03, 47.09], [7.04, 7.28, 47.1], [1.89, 3.28, 45.94], [1.89, 0.95, 45.94], [6.98, 2.12, 45.88], [4.75, 2.12, 45.87], [7.85, 4.14, 45.07], [3.87, 0.1, 45.07], [7.85, 0.1, 45.07], [3.87, 4.13, 45.07], [0.77, 6.15, 44.24], [3.0, 6.15, 44.24], [5.86, 4.98, 44.18], [5.87, 7.33, 44.18], [0.72, 3.25, 43.07], [3.05, 0.99, 43.06], [0.71, 1.01, 43.07], [3.07, 3.23, 43.06], [5.87, 7.33, 41.95], [5.86, 4.98, 41.95], [3.0, 6.15, 41.89], [0.77, 6.16, 41.9], [3.87, 0.1, 41.06], [7.85, 4.14, 41.06], [3.87, 4.13, 41.06], [7.85, 0.1, 41.06], [4.75, 2.12, 40.22], [6.98, 2.11, 40.22], [1.88, 0.94, 40.16], [1.89, 3.3, 40.16], [4.7, 7.28, 39.05], [7.03, 5.03, 39.05], [4.68, 5.05, 39.05], [7.04, 7.26, 39.05], [1.89, 3.29, 37.94], [1.88, 0.94, 37.94], [6.97, 2.12, 37.88], [4.75, 2.12, 37.88], [7.85, 4.14, 37.04], [3.87, 0.1, 37.04], [7.85, 0.1, 37.04], [3.87, 4.13, 37.04], [0.77, 6.15, 36.21], [3.0, 6.15, 36.21], [5.86, 4.98, 36.15], [5.87, 7.33, 36.15], [0.72, 3.25, 35.04], [3.05, 0.99, 35.03], [0.71, 1.01, 35.04], [3.07, 3.23, 35.04], [5.87, 7.33, 33.92], [5.86, 4.98, 33.92], [3.0, 6.15, 33.86], [0.77, 6.16, 33.87], [3.87, 0.1, 33.03], [7.85, 4.14, 33.03], [3.87, 4.13, 33.03], [7.85, 0.1, 33.03], [4.75, 2.12, 32.23], [6.98, 2.12, 32.23], [1.89, 0.95, 32.17], [1.89, 3.29, 32.17], [4.69, 7.28, 31.0], [7.03, 5.03, 31.0], [4.69, 5.03, 31.0], [7.04, 7.28, 31.0], [1.89, 3.25, 29.95], [1.89, 0.98, 29.95], [6.95, 2.11, 29.9], [4.77, 2.11, 29.9], [7.86, 4.07, 29.06], [3.87, 0.15, 29.06], [7.86, 0.15, 29.06], [3.87, 4.08, 29.06], [0.86, 6.15, 28.51], [2.91, 6.16, 28.53], [5.86, 5.06, 28.23], [5.86, 7.25, 28.2], [3.02, 2.11, 27.67], [0.75, 2.11, 27.67]], "relaxed_positions_A": [[1.91, 2.1, 7.26], [2.04, 3.89, 7.15], [0.1, 1.93, 7.12], [7.93, 0.01, 9.06], [2.01, 1.97, 9.14], [1.92, 2.1, 11.14], [2.01, 3.93, 11.13], [0.05, 1.96, 11.12], [0.0, 0.01, 13.11], [1.99, 1.97, 13.11], [1.99, 2.09, 15.1], [1.99, 3.95, 15.1], [0.0, 1.97, 15.1], [0.0, 0.01, 17.09], [1.99, 1.97, 17.09], [1.99, 2.09, 19.07], [1.99, 3.95, 19.07], [0.0, 1.97, 19.07], [7.92, -0.02, 21.06], [1.97, 1.98, 21.09], [2.01, 2.04, 22.9], [1.99, 3.89, 23.18], [0.07, 1.96, 23.24], [7.91, -0.08, 25.14], [2.42, 2.01, 25.93], [1.91, 6.13, 7.26], [2.04, 7.93, 7.15], [0.1, 5.97, 7.12], [7.93, 4.05, 9.06], [2.01, 6.0, 9.14], [1.92, 6.14, 11.14], [2.01, 7.97, 11.13], [0.05, 6.0, 11.12], [0.0, 4.05, 13.11], [1.99, 6.01, 13.11], [1.99, 6.13, 15.1], [1.99, 7.99, 15.1], [0.0, 6.01, 15.1], [0.0, 4.05, 17.09], [1.99, 6.01, 17.09], [1.99, 6.13, 19.07], [1.99, 7.99, 19.07], [0.0, 6.01, 19.07], [7.93, 4.08, 21.07], [2.01, 6.01, 21.04], [1.98, 6.13, 23.15], [1.99, 8.07, 23.18], [0.04, 6.03, 23.04], [7.94, 4.12, 25.11], [2.01, 6.0, 24.96], [5.89, 2.1, 7.26], [6.01, 3.89, 7.15], [4.07, 1.93, 7.12], [3.96, 0.01, 9.06], [5.99, 1.97, 9.14], [5.9, 2.1, 11.14], [5.98, 3.93, 11.13], [4.02, 1.96, 11.12], [3.98, 0.01, 13.11], [5.96, 1.97, 13.11], [5.96, 2.09, 15.1], [5.96, 3.95, 15.1], [3.98, 1.97, 15.1], [3.98, 0.01, 17.09], [5.96, 1.97, 17.09], [5.96, 2.09, 19.07], [5.96, 3.95, 19.07], [3.98, 1.97, 19.07], [4.02, -0.02, 21.06], [5.98, 1.97, 21.04], [6.0, 2.05, 23.18], [5.99, 3.96, 23.09], [3.91, 1.96, 23.14], [4.03, -0.05, 25.11], [5.89, 1.95, 24.97], [5.89, 6.13, 7.26], [6.01, 7.93, 7.15], [4.07, 5.97, 7.12], [3.96, 4.05, 9.06], [5.99, 6.0, 9.14], [5.9, 6.14, 11.14], [5.98, 7.97, 11.13], [4.02, 6.0, 11.12], [3.98, 4.05, 13.11], [5.96, 6.01, 13.11], [5.96, 6.13, 15.1], [5.96, 7.99, 15.1], [3.98, 6.01, 15.1], [3.98, 4.05, 17.09], [5.96, 6.01, 17.09], [5.96, 6.13, 19.07], [5.96, 7.99, 19.07], [3.98, 6.01, 19.07], [4.02, 4.08, 21.07], [5.97, 6.01, 21.02], [5.96, 6.11, 23.11], [5.99, 8.01, 23.07], [4.0, 6.03, 23.07], [4.03, 4.08, 25.08], [6.04, 6.02, 24.95], [-0.04, 2.03, 50.44], [2.23, 2.03, 50.44], [5.08, 7.14, 49.79], [5.08, 4.99, 49.78], [2.12, 6.06, 49.52], [0.08, 6.06, 49.52], [3.08, 0.06, 49.01], [7.08, 3.99, 49.0], [3.08, 3.99, 49.0], [7.08, 0.06, 49.0], [3.99, 2.02, 48.17], [6.17, 2.03, 48.17], [1.11, 0.89, 48.13], [1.1, 3.15, 48.13], [3.9, 7.19, 47.06], [6.25, 4.94, 47.06], [3.9, 4.94, 47.06], [6.26, 7.19, 47.06], [1.1, 3.19, 45.91], [1.11, 0.86, 45.91], [6.19, 2.03, 45.84], [3.97, 2.03, 45.84], [7.07, 4.05, 45.04], [3.09, 0.01, 45.04], [7.07, 0.01, 45.04], [3.09, 4.05, 45.04], [-0.01, 6.07, 44.2], [2.22, 6.06, 44.21], [5.07, 4.89, 44.15], [5.09, 7.24, 44.15], [-0.06, 3.16, 43.03], [2.27, 0.9, 43.03], [-0.07, 0.92, 43.03], [2.28, 3.14, 43.03], [5.08, 7.24, 41.92], [5.08, 4.89, 41.92], [2.22, 6.06, 41.86], [-0.01, 6.07, 41.86], [3.09, 0.01, 41.03], [7.07, 4.05, 41.03], [3.09, 4.05, 41.03], [7.07, 0.01, 41.02], [3.97, 2.03, 40.19], [6.19, 2.03, 40.19], [1.1, 0.86, 40.13], [1.11, 3.21, 40.13], [3.92, 7.2, 39.02], [6.24, 4.94, 39.02], [3.9, 4.96, 39.02], [6.26, 7.17, 39.02], [1.11, 3.2, 37.9], [1.1, 0.86, 37.91], [6.19, 2.03, 37.85], [3.97, 2.03, 37.85], [7.07, 4.05, 37.01], [3.09, 0.01, 37.01], [7.07, 0.01, 37.01], [3.09, 4.05, 37.01], [-0.01, 6.07, 36.17], [2.22, 6.06, 36.18], [5.07, 4.89, 36.12], [5.09, 7.24, 36.12], [-0.06, 3.16, 35.0], [2.27, 0.9, 35.0], [-0.07, 0.92, 35.0], [2.28, 3.14, 35.0], [5.08, 7.24, 33.89], [5.08, 4.89, 33.89], [2.22, 6.06, 33.83], [-0.01, 6.07, 33.84], [3.09, 0.01, 33.0], [7.07, 4.05, 33.0], [3.09, 4.05, 33.0], [7.07, 0.01, 32.99], [3.97, 2.03, 32.19], [6.19, 2.03, 32.19], [1.11, 0.86, 32.12], [1.1, 3.2, 32.12], [3.91, 7.19, 30.96], [6.24, 4.94, 30.97], [3.91, 4.94, 30.96], [6.24, 7.19, 30.97], [1.1, 3.18, 29.89], [1.1, 0.88, 29.89], [6.18, 2.03, 29.88], [3.98, 2.03, 29.86], [7.08, 3.98, 29.01], [3.08, 0.08, 28.97], [7.08, 0.08, 29.01], [3.08, 3.98, 28.97], [0.08, 6.07, 28.4], [2.12, 6.07, 28.42], [5.09, 4.99, 28.19], [5.09, 7.14, 28.19], [2.21, 2.02, 27.5], [-0.1, 2.03, 27.57]], "largest_force_eV_per_A": 0.066}, "notes_on_the_results": {"warnings": ["Alone, the slab of IrP₃ has states deep in its gap, as a face that isn't fully reconstructed does. Its bare levels, the dipole and the work may therefore be far from a real surface's, and so may the line-up where the crystals hardly bond.", "The joined cell has next to no gap in r²SCAN, so the offsets depend on how the states there are filled.", "The joined cell has rearranged, moving an atom of P in IrP₃ by 1.3 Å, and another search could end elsewhere.", "The crystals have begun to react or mix, and the values include that. These atoms have lost at least half of their shortest bonds to their own crystal, and are bonded to the other: 1 O of BaTiO₃ (from Ti to P).", "Alone, the slab of IrP₃ has rearranged, moving an atom of P by 1.3 Å, much as in the joined cell. Its bare levels are that slab's, and the work is measured against it."]}, "run_times": ["structure search with the learned potential PET-MAD and D3 (196 atoms): 607 s on 16 vCPUs (Intel Xeon).", "r²SCAN+rVV10 potentials and edges of a bulk crystal in our DFT code, 2 runs (5 to 16 atoms): 5 to 7 s each on 16 vCPUs (AMD EPYC, Intel Xeon).", "HSE06 band edges of a bulk crystal in our DFT code, 2 runs (5 to 16 atoms): 12 to 14 s each on 16 vCPUs (AMD EPYC, Intel Xeon).", "r²SCAN+rVV10 relaxation of a slab in our DFT code, 6 runs (96 to 196 atoms): 56 to 3,901 s each on 16 vCPUs (AMD EPYC, Intel Xeon).", "r²SCAN+rVV10 single point of a slab in our DFT code, 2 runs (196 atoms): 321 to 365 s each on 60 vCPUs (Intel Xeon).", "r²SCAN+rVV10 single point of a slab in our DFT code, 3 runs (96 to 100 atoms): 77 to 178 s each on 16 vCPUs (AMD EPYC, Intel Xeon)."]}